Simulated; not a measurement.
{"material": "I4₁/amd CaCrO₄(101) on P4mm BaTiO₃(110)", "family": "junctions of semiconductors and insulators", "design": {"substrate": "BaTiO3", "film": "CaCrO4", "fit": 1}, "method": "One abrupt interface between two stoichiometric slabs in vacuum, at 0 K, with the film strained to the substrate. Indices are on the axes of each space group's standard setting. Each crystal was relaxed beforehand in r²SCAN+rVV10 in VASP. The learned potential PET-MAD ranked its faces and endings, and with D3 chose the arrangement, and but for magnetic metals and some other magnets set the film's thinning and inner displacements and each slab's far face, which DFT holds as they are. r²SCAN+rVV10 in our DFT code (PAW, 480 eV, dipole correction) relaxed up to 6 Å on each side of the interface, and the same atoms of each slab alone, for up to three pairs of endings. The values are those of the pair with the highest work of separation less the cost of its two cuts, which is the potential's less what the bare slabs gain in DFT. Band edges are those of the unstrained bulk crystals in HSE06, plus any spin–orbit shift from r²SCAN in VASP, lined up by the atoms' potentials in each slab's middle, and followed to the interface along any field there.", "check_against_measurements": {"summary": "The valence offsets were compared with published measurements on 103 pairs, whatever face was measured, and the conduction offsets on 40, many of them derived from measured gaps. They were 0.91 and 0.93 eV off (root mean square). Half of the valence offsets were within 0.38 eV, but 19 missed by over 1 eV, and the worst by 3.9 eV. Sorted afterwards, those with a face that is said to be made neutral by a partly filled plane, or with a warning of a field, did no better than predicting no change, and those with a gap of over 6 eV were about 1.2 eV off. The work and the dipole are unchecked. About a fifth of the library was added after this comparison: most of its magnets, ordered alloys and semimetals, every crystal of over 24 atoms, and those with Pr, Nd or a noble gas.", "properties": {"valence offset": {"bar": "missed, with a mean error in a change of 0.92 eV, against a bar of 0.35 and 1.76 for predicting no change", "least_change_taken_as_resolved": "0.95 eV"}, "conduction offset": {"bar": "missed, with a mean error in a change of 0.70 eV, against a bar of 0.35 and 1.42 for predicting no change", "least_change_taken_as_resolved": "0.95 eV"}}}, "known_limit": "Our DFT code often warns that a k-mesh, which is shifted off Γ, lacks the crystal's symmetry. For 107 bulk crystals with that warning, the HSE06 gaps were within 0.1 eV of VASP's. Its effect on the slabs is untested.", "warnings": ["Nothing tests how far the two crystals would react in time, or whether this interface could be grown. Other faces, endings or oxygen contents can give very different values."], "caution": "Some of these results are doubtful; see the notes after them.", "substrate": {"formula": "BaTiO3", "space_group": "P4mm", "lattice_lengths_A": [3.976, 3.976, 4.038], "face": "(110)", "cells_in_the_ending": 1, "outer_planes_before_relaxing": "O, BaTiO at 1.4 Å, O₂ at 2.8 Å (the cut goes through a plane of O₂, and leaves it partly filled, with O)", "on_the_relaxed_bare_face": "each element's outermost atom lies at a depth of 0.0 Å for O, 1.0 Å for Ba and 1.2 Å for Ti", "hse06_gap_eV": 3.28, "r2scan_rvv10_gap_without_spin_orbit_coupling_eV": 2.21, "spin_orbit_coupling_included": true, "bare_ionisation_energy_eV": 6.91, "bare_electron_affinity_eV": 3.62}, "film": {"formula": "CaCrO4", "space_group": "I4_1/amd", "lattice_lengths_A": [7.217, 7.217, 6.256], "face": "(101)", "cells_in_the_ending": 1, "outer_planes_before_relaxing": "O, CrO at 1.7 Å, O₂ at 2.4 Å, Ca at 2.8 Å", "on_the_relaxed_bare_face": "each element's outermost atom lies at a depth of 0.0 Å for O, 1.5 Å for Cr and 2.7 Å for Ca", "note": "The lattice lengths are the unstrained crystal's, and the bare levels the strained film's.", "hse06_gap_eV": 3.56, "r2scan_rvv10_gap_without_spin_orbit_coupling_eV": 2.47, "spin_orbit_coupling_included": false, "bare_ionisation_energy_eV": 9.71, "bare_electron_affinity_eV": 6.15}, "fit": "2 cells of CaCrO₄(101) on 3 of BaTiO₃(110), with [010] along [1-11], in 68.1 Å² and 201 atoms; the film is strained by +3.1% and −4.2% in the plane and −0.1% along its normal", "values": {"valence_offset_eV": -1.78, "conduction_offset_eV": -1.51, "work_of_separation_J_per_m2": 0.96, "shortest_distance_across_A": 2.09, "interface_dipole_eV": 1.02, "alignment": "staggered (type II), with the lower conduction edge in CaCrO₄ and the higher valence edge in BaTiO₃"}, "standard_errors": {}, "definitions": {"valence_offset_eV": "The film's valence edge less the substrate's.", "conduction_offset_eV": "The film's conduction edge less the substrate's.", "work_of_separation_J_per_m2": "The energy to part the interface into two relaxed slabs, with the film still strained.", "shortest_distance_across_A": "The shortest distance between an atom of the substrate and one of the film.", "interface_dipole_eV": "How far joining raises the film's levels against the substrate's, from where a common vacuum level puts them."}, "search": ["the learned potential PET-MAD, with D3's dispersion, relaxed 32 placings of 2 pairs of endings, and has a work of separation of 1.06 J/m² for this one", "BaTiO₃ ends, before relaxing and in one cell of its face, in O, BaTiO at 1.4 Å, O₂ at 2.8 Å (the cut goes through a plane of O₂, and leaves it partly filled, with O)", "CaCrO₄ ends, before relaxing and in one cell of its face, in O, CrO at 1.7 Å, O₂ at 2.4 Å, Ca at 2.8 Å"], "other_endings": ["in the same DFT with CaCrO₄ ending in Ca, O₂ at 0.4 Å, O at 0.7 Å, CrO at 1.1 Å, which ranks 0.05 J/m² behind: valence offset −1.32 eV, conduction offset −1.05 eV, dipole −1.26 eV and work of separation 0.93 J/m², with a bare ionisation energy of 6.97 eV for CaCrO₄ and Ca–O nearest across (its joined cell's furthest atom, of Ba, moved 1.26 Å; less sure, for a rearranged joined cell)"], "bonding": "shortest distance across 2.09 Å (O–Ti, the film's atom first); contacts within 1.17 times their covalent radii and 0.7 Å of both atoms' shortest: O–Ti 2.9 per nm² at 2.09–2.23 Å, Ca–O 2.9 per nm² at 2.25–2.36 Å, O–Ba 8.8 per nm² at 2.71–3.24 Å, Cr–Ba 1.5 per nm² at 3.27 Å", "structure": {"cell_A": [[4.038, 5.623, 0.0], [-8.076, 5.623, 0.0], [0.0, 0.0, 53.76]], "symbols": "O Ba Ti O O O Ba Ti O O O Ba Ti O O O Ba Ti O O O Ba Ti O O O Ba Ti O O O Ba Ti O O O Ba Ti O O O Ba Ti O O O Ba Ti O O O Ba Ti O O O Ba Ti O O O Ba Ti O O O Ba Ti O O O Ba Ti O O O Ba Ti O O O Ba Ti O O O Ba Ti O O O Ba Ti O O O Ba Ti O O O Ba Ti O O O Cr O O O Ca Ca O O O O Cr Cr O O O O Ca Ca O O O O Cr Cr O O O O Ca Ca O O O O Cr Cr O O O O Ca Ca O O O Cr O O Cr O O O Ca Ca O O O O Cr Cr O O O O Ca Ca O O O O Cr Cr O O O O Ca Ca O O O O Cr Cr O O O O Ca Ca O O O Cr O", "substrate_atoms": 105, "positions_from_the_learned_potential_A": [[-2.06, 7.02, 6.89], [-4.04, 5.62, 7.91], [-1.98, 8.22, 8.15], [-4.11, 2.93, 8.07], [-6.12, 4.35, 9.39], [-2.05, 7.08, 9.56], [-4.02, 8.41, 10.91], [-1.93, 5.54, 10.86], [-0.09, 5.61, 10.86], [-2.06, 7.03, 12.29], [-2.06, 9.84, 12.29], [-4.03, 5.62, 13.69], [-1.95, 8.43, 13.69], [-0.08, 8.43, 13.69], [-2.06, 9.84, 15.1], [-2.06, 7.03, 15.1], [-4.03, 8.43, 16.51], [-1.95, 5.62, 16.51], [-0.08, 5.62, 16.51], [-2.06, 7.03, 17.91], [-2.06, 9.84, 17.91], [-4.03, 5.62, 19.32], [-1.95, 8.43, 19.32], [-0.08, 8.43, 19.32], [-6.1, 4.26, 20.7], [-2.07, 7.09, 20.66], [-4.01, 8.42, 22.12], [-1.96, 5.57, 22.18], [-0.08, 5.63, 22.12], [-2.07, 7.05, 23.46], [-6.1, 4.31, 23.48], [-4.03, 5.57, 25.12], [-1.97, 8.27, 24.96], [-4.12, 2.88, 24.88], [-2.03, 7.03, 26.14], [-6.1, 7.02, 6.89], [-4.04, 11.24, 7.91], [-6.02, 8.22, 8.15], [-4.11, 8.55, 8.07], [1.96, 4.35, 9.39], [-6.09, 7.08, 9.56], [0.02, 2.79, 10.91], [-5.97, 5.54, 10.86], [-4.13, 5.61, 10.86], [-6.1, 7.03, 12.29], [1.97, 4.22, 12.29], [-8.06, 5.62, 13.69], [-5.99, 8.43, 13.69], [-4.12, 8.43, 13.69], [1.97, 4.22, 15.1], [-6.1, 7.03, 15.1], [0.01, 2.81, 16.51], [-5.99, 5.62, 16.51], [-4.12, 5.62, 16.51], [-6.1, 7.03, 17.91], [1.97, 4.22, 17.91], [-8.06, 5.62, 19.32], [-5.99, 8.43, 19.32], [-4.12, 8.43, 19.32], [1.97, 4.24, 20.73], [-6.11, 7.09, 20.69], [0.0, 2.8, 22.13], [-5.95, 5.54, 22.13], [-4.11, 5.64, 22.1], [-6.07, 7.01, 23.57], [1.96, 4.33, 23.6], [-0.01, 0.04, 24.87], [-5.96, 8.24, 24.92], [-4.11, 8.52, 24.84], [-5.93, 7.29, 26.43], [1.97, 7.02, 6.89], [-0.0, 5.62, 7.91], [-1.98, 2.59, 8.15], [-0.07, 2.93, 8.07], [-2.08, 4.35, 9.39], [-2.05, 1.46, 9.56], [0.02, 8.41, 10.91], [2.1, 5.54, 10.86], [3.95, 5.61, 10.86], [1.97, 7.03, 12.29], [-2.06, 4.22, 12.29], [0.01, 5.62, 13.69], [-1.95, 2.81, 13.69], [-0.08, 2.81, 13.69], [-2.06, 4.22, 15.1], [1.97, 7.03, 15.1], [-4.03, 2.81, 16.51], [2.09, 5.62, 16.51], [3.95, 5.62, 16.51], [1.97, 7.03, 17.91], [-2.06, 4.22, 17.91], [0.01, 5.62, 19.32], [-1.95, 2.81, 19.32], [-0.08, 2.81, 19.32], [-2.06, 4.23, 20.7], [1.97, 7.06, 20.69], [0.01, 8.42, 22.13], [2.07, 5.56, 22.14], [3.93, 5.65, 22.12], [1.96, 7.06, 23.5], [-2.07, 4.29, 23.51], [-0.03, 5.61, 25.0], [-1.97, 2.62, 24.95], [-0.06, 2.81, 24.9], [1.88, 7.02, 26.25], [-3.06, 9.61, 46.87], [-2.77, 9.46, 45.34], [-1.43, 8.56, 45.12], [-2.08, 3.16, 44.54], [-0.6, 5.34, 44.6], [0.23, 7.38, 44.12], [-4.36, 10.59, 42.95], [1.96, 3.56, 42.52], [0.42, 1.48, 42.55], [1.54, 6.44, 42.25], [-2.69, 9.49, 41.85], [-1.36, 8.53, 41.77], [1.87, 6.28, 40.65], [3.23, 5.37, 40.56], [-1.07, 8.29, 40.2], [0.64, 5.58, 39.8], [-2.01, 2.11, 39.9], [-3.11, 9.74, 39.45], [0.12, 7.46, 38.31], [-7.66, 5.99, 37.94], [-5.01, 9.46, 37.85], [-1.91, 8.9, 37.55], [1.98, 6.32, 37.17], [3.25, 5.29, 37.08], [-1.62, 8.69, 35.95], [-0.35, 7.67, 35.86], [3.54, 5.08, 35.47], [-0.8, 2.37, 35.08], [0.58, 4.52, 35.17], [1.5, 6.53, 34.72], [-3.34, 9.87, 33.58], [-3.05, 2.78, 33.22], [-0.4, 6.25, 33.13], [2.7, 5.69, 32.83], [-1.61, 8.61, 32.53], [-0.24, 7.7, 32.4], [2.96, 5.46, 31.23], [-3.84, 10.06, 31.16], [0.05, 7.55, 30.79], [1.68, 4.84, 30.38], [-0.75, 1.2, 30.37], [-1.96, 8.93, 30.27], [1.64, 6.49, 28.51], [-0.41, 5.25, 28.25], [-1.91, 3.12, 28.68], [3.37, 4.98, 27.47], [-3.22, 9.97, 27.74], [-2.29, 9.89, 26.37], [-1.04, 3.98, 46.87], [-0.75, 3.83, 45.34], [0.59, 2.94, 45.12], [-4.1, 8.78, 44.54], [-6.66, 5.34, 44.6], [-5.82, 7.38, 44.12], [-2.34, 4.97, 42.95], [-4.1, 3.56, 42.52], [-1.6, 7.1, 42.55], [-4.51, 6.44, 42.25], [-0.67, 3.87, 41.85], [0.66, 2.9, 41.77], [-4.19, 6.28, 40.65], [-2.83, 5.37, 40.56], [0.95, 2.67, 40.2], [-5.42, 5.58, 39.8], [-4.03, 7.73, 39.9], [-1.09, 4.12, 39.45], [-5.94, 7.46, 38.31], [-1.61, 5.99, 37.94], [-2.99, 3.84, 37.85], [0.11, 3.28, 37.55], [-4.08, 6.32, 37.17], [-2.81, 5.29, 37.08], [0.4, 3.07, 35.95], [-6.41, 7.67, 35.86], [-2.52, 5.08, 35.47], [-2.82, 8.0, 35.08], [-5.48, 4.52, 35.17], [-4.55, 6.53, 34.72], [-1.33, 4.24, 33.58], [-5.07, 8.4, 33.22], [-6.46, 6.25, 33.13], [-3.36, 5.69, 32.83], [0.41, 2.99, 32.5], [-6.3, 7.71, 32.39], [-3.12, 5.52, 31.25], [-1.75, 4.61, 31.11], [-6.01, 7.6, 30.77], [-4.41, 4.83, 30.55], [-3.0, 6.97, 30.52], [-0.08, 3.4, 30.24], [-4.89, 6.86, 28.8], [-6.48, 5.23, 28.86], [-3.34, 8.49, 28.38], [-3.23, 5.4, 28.16], [-1.88, 4.55, 27.87], [-1.95, 4.19, 26.27]], "relaxed_positions_A": [[-2.06, 7.02, 6.89], [-4.04, 5.62, 7.91], [-1.98, 8.22, 8.15], [-4.11, 2.93, 8.07], [-6.12, 4.35, 9.39], [-2.05, 7.08, 9.56], [-4.02, 8.41, 10.91], [-1.93, 5.54, 10.86], [-0.09, 5.61, 10.86], [-2.06, 7.03, 12.29], [-2.06, 9.84, 12.29], [-4.03, 5.62, 13.69], [-1.95, 8.43, 13.69], [-0.08, 8.43, 13.69], [-2.06, 9.84, 15.1], [-2.06, 7.03, 15.1], [-4.03, 8.43, 16.51], [-1.95, 5.62, 16.51], [-0.08, 5.62, 16.51], [-2.06, 7.03, 17.91], [-2.06, 9.84, 17.91], [-4.03, 5.62, 19.32], [-1.95, 8.43, 19.32], [-0.08, 8.43, 19.32], [-6.1, 4.26, 20.72], [-2.07, 7.07, 20.69], [-4.01, 8.43, 22.12], [-1.96, 5.58, 22.15], [-0.08, 5.64, 22.14], [-2.06, 7.07, 23.48], [-6.11, 4.34, 23.5], [-4.02, 5.61, 25.05], [-1.97, 8.29, 24.94], [-4.11, 2.92, 24.88], [-2.05, 7.08, 26.17], [-6.1, 7.02, 6.89], [-4.04, 11.24, 7.91], [-6.02, 8.22, 8.15], [-4.11, 8.55, 8.07], [1.96, 4.35, 9.39], [-6.09, 7.08, 9.56], [0.02, 2.79, 10.91], [-5.97, 5.54, 10.86], [-4.13, 5.61, 10.86], [-6.1, 7.03, 12.29], [1.97, 4.22, 12.29], [-8.06, 5.62, 13.69], [-5.99, 8.43, 13.69], [-4.12, 8.43, 13.69], [1.97, 4.22, 15.1], [-6.1, 7.03, 15.1], [0.01, 2.81, 16.51], [-5.99, 5.62, 16.51], [-4.12, 5.62, 16.51], [-6.1, 7.03, 17.91], [1.97, 4.22, 17.91], [-8.06, 5.62, 19.32], [-5.99, 8.43, 19.32], [-4.12, 8.43, 19.32], [1.97, 4.24, 20.76], [-6.11, 7.09, 20.73], [0.01, 2.82, 22.14], [-5.96, 5.56, 22.12], [-4.11, 5.66, 22.13], [-6.07, 7.04, 23.61], [1.96, 4.33, 23.67], [-0.02, 0.08, 24.87], [-5.95, 8.31, 24.91], [-4.1, 8.54, 24.85], [-5.94, 7.45, 26.52], [1.97, 7.02, 6.89], [-0.0, 5.62, 7.91], [-1.98, 2.59, 8.15], [-0.07, 2.93, 8.07], [-2.08, 4.35, 9.39], [-2.05, 1.46, 9.56], [0.02, 8.41, 10.91], [2.1, 5.54, 10.86], [3.95, 5.61, 10.86], [1.97, 7.03, 12.29], [-2.06, 4.22, 12.29], [0.01, 5.62, 13.69], [-1.95, 2.81, 13.69], [-0.08, 2.81, 13.69], [-2.06, 4.22, 15.1], [1.97, 7.03, 15.1], [-4.03, 2.81, 16.51], [2.09, 5.62, 16.51], [3.95, 5.62, 16.51], [1.97, 7.03, 17.91], [-2.06, 4.22, 17.91], [0.01, 5.62, 19.32], [-1.95, 2.81, 19.32], [-0.08, 2.81, 19.32], [-2.06, 4.23, 20.72], [1.97, 7.04, 20.73], [0.0, 8.43, 22.13], [2.07, 5.59, 22.11], [3.93, 5.66, 22.14], [1.95, 7.07, 23.51], [-2.08, 4.31, 23.53], [-0.04, 5.63, 24.97], [-1.99, 2.64, 24.93], [-0.1, 2.84, 24.91], [1.87, 7.03, 26.26], [-3.06, 9.65, 46.87], [-2.77, 9.5, 45.33], [-1.43, 8.6, 45.12], [-2.08, 3.2, 44.54], [-0.6, 5.38, 44.59], [0.23, 7.42, 44.11], [-4.36, 10.63, 42.95], [1.95, 3.6, 42.52], [0.42, 1.52, 42.54], [1.54, 6.48, 42.24], [-2.69, 9.53, 41.84], [-1.37, 8.57, 41.77], [1.86, 6.32, 40.65], [3.23, 5.41, 40.55], [-1.07, 8.33, 40.19], [0.64, 5.62, 39.8], [-2.02, 2.15, 39.9], [-3.11, 9.78, 39.44], [0.12, 7.5, 38.3], [-7.67, 6.03, 37.94], [-5.01, 9.5, 37.85], [-1.92, 8.94, 37.55], [1.98, 6.36, 37.16], [3.25, 5.33, 37.08], [-1.63, 8.73, 35.94], [-0.36, 7.71, 35.85], [3.54, 5.12, 35.47], [-0.81, 2.41, 35.08], [0.58, 4.56, 35.17], [1.5, 6.57, 34.72], [-3.35, 9.91, 33.58], [-3.05, 2.82, 33.21], [-0.4, 6.29, 33.12], [2.69, 5.73, 32.83], [-1.63, 8.63, 32.54], [-0.25, 7.74, 32.4], [2.98, 5.49, 31.23], [-3.83, 10.08, 31.18], [0.02, 7.57, 30.8], [1.7, 4.88, 30.38], [-0.72, 1.24, 30.39], [-1.98, 8.94, 30.25], [1.67, 6.5, 28.43], [-0.42, 5.26, 28.29], [-1.93, 3.14, 28.7], [3.41, 5.04, 27.51], [-3.17, 10.04, 27.75], [-2.26, 9.97, 26.38], [-1.04, 4.02, 46.87], [-0.75, 3.87, 45.33], [0.59, 2.98, 45.12], [-4.1, 8.83, 44.54], [-6.66, 5.38, 44.59], [-5.83, 7.42, 44.11], [-2.35, 5.01, 42.95], [-4.1, 3.6, 42.52], [-1.6, 7.14, 42.54], [-4.52, 6.48, 42.24], [-0.67, 3.91, 41.84], [0.65, 2.94, 41.77], [-4.19, 6.32, 40.65], [-2.83, 5.41, 40.55], [0.95, 2.71, 40.19], [-5.42, 5.62, 39.8], [-4.03, 7.77, 39.9], [-1.09, 4.16, 39.44], [-5.94, 7.5, 38.3], [-1.61, 6.03, 37.94], [-2.99, 3.88, 37.85], [0.1, 3.32, 37.55], [-4.08, 6.36, 37.16], [-2.81, 5.33, 37.08], [0.39, 3.11, 35.94], [-6.41, 7.71, 35.85], [-2.52, 5.12, 35.47], [-2.83, 8.04, 35.08], [-5.48, 4.56, 35.17], [-4.56, 6.57, 34.72], [-1.33, 4.29, 33.58], [-5.07, 8.44, 33.21], [-6.46, 6.29, 33.12], [-3.36, 5.73, 32.83], [0.41, 3.03, 32.48], [-6.3, 7.75, 32.37], [-3.1, 5.53, 31.24], [-1.69, 4.66, 31.16], [-5.99, 7.64, 30.76], [-4.35, 4.75, 30.59], [-3.04, 6.98, 30.49], [-0.08, 3.46, 30.18], [-4.92, 6.98, 28.6], [-6.41, 5.27, 28.89], [-3.29, 8.53, 28.36], [-3.23, 5.43, 28.19], [-1.89, 4.58, 27.89], [-1.96, 4.22, 26.3]], "largest_force_eV_per_A": 0.028}, "notes_on_the_results": {"warnings": ["BaTiO₃'s bare levels, and so the dipole, are those of its partly filled plane, and may be far from a real surface's. So may the line-up, where the crystals hardly bond."]}, "run_times": ["structure search with the learned potential PET-MAD and D3 (201 atoms): 797 s on 16 vCPUs (AMD EPYC).", "r²SCAN+rVV10 potentials and edges of a bulk crystal in our DFT code, 2 runs (5 to 12 atoms): 6 to 7 s each on 16 vCPUs (Intel Xeon).", "HSE06 band edges of a bulk crystal in our DFT code, 2 runs (5 to 12 atoms): 11 to 14 s each on 16 vCPUs (Intel Xeon).", "r²SCAN+rVV10 relaxation of a slab in our DFT code, 5 runs (96 to 201 atoms): 75 to 993 s each on 16 vCPUs (Intel Xeon).", "r²SCAN+rVV10 single point of a slab in our DFT code, 5 runs (96 to 201 atoms): 64 to 300 s each on 16 vCPUs (Intel Xeon)."]}